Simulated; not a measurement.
{"series": "Reactions of RuCl4 in the gas: oxidative addition", "what_changes": "the other molecule", "about": "These values are gathered from the members' own records, and the series may have further members that aren't given here. A pair of members is compared in the methods that have both. The methods disagree on it if two put it in opposite orders, each by more than any stated margin, and it's otherwise too close to tell if one is within that margin. Signs are counted likewise. A percentage is null where the mean size is within the margin. Agreement between methods doesn't show that they're right.", "quantities": [{"quantity": "the reaction's enthalpy at 298 K, in kJ/mol", "methods_and_checks": ["Single points in def2-TZVPD in PySCF, on ωB97X-D3(BJ) structures (or in a few cases ωB97X-V's) that the learned potential OrbMol-v2 proposed, with harmonic thermal terms. Each is one reaction of free molecules in the gas, which was listed by rule, and the pair may react faster in another way. Against measurements on small molecules, ωB97M-V missed three of our five marks. Its reaction enthalpies are off by 7 kJ/mol on average (8%) in 27 cases with no transition metal, which passed, and by 20 (24%) in 14 with one, which missed. Its 16 rates of abstraction are off threefold on average, which passed. Its 12 other rates are off twentyfold, and their changes between like cases by 106%, which missed. The worst are its only two of transition metals: Ti(NMe2)4 with NH3 is ten million times too slow, for no known reason, and Fe(CO)4 with H2, which changes spin, 20,000 times too fast. Its 20 activation energies are off by 7 kJ/mol (42%), which missed. In that order CCSD(T), which lacks that Ti case, is off by 6%, 16%, elevenfold, eightfold and 21%. Four more cases have no calculated rate. Nearly all the rates are of silanes and germanes, and none is of Mo, W, Ru, Rh or Ir, nor of an exchange between centres, a silylation, an addition to an oxo or a transfer of O."], "members": [{"member": "RuCl4 + Cl2 → RuCl6 (RuCl6 as a triplet)", "note": "Its own record has doubts.", "ωB97M-V": 62.6, "PW6B95-D3(BJ)": 20.4, "PBE0-D3(BJ)": 5.6, "r²SCAN-D4": -53.6}, {"member": "RuCl4 + H2 → RuH2Cl4", "note": "Its own record has doubts.", "ωB97M-V": 108.1, "PW6B95-D3(BJ)": 97.9, "PBE0-D3(BJ)": 77.1, "r²SCAN-D4": 61.3}, {"member": "RuCl4 + H2O → RuH(OH)Cl4 (RuH(OH)Cl4 as a triplet)", "note": "Its own record has doubts.", "ωB97M-V": 276.9, "PW6B95-D3(BJ)": 263.4, "PBE0-D3(BJ)": 242.8, "r²SCAN-D4": 200.8}, {"member": "RuCl4 + HCl → RuHCl5 (RuHCl5 as a triplet)", "note": "Its own record has doubts.", "ωB97M-V": 212.1, "PW6B95-D3(BJ)": 187.0, "PBE0-D3(BJ)": 171.7, "r²SCAN-D4": 131.6}, {"member": "RuCl4 + HI → RuHCl4I (RuHCl4I as a triplet)", "note": "Its own record has doubts.", "ωB97M-V": 113.3, "PW6B95-D3(BJ)": 88.3, "PBE0-D3(BJ)": 74.9, "r²SCAN-D4": 43.5}, {"member": "RuCl4 + N2H4 → Ru(NH2)2Cl4 (Ru(NH2)2Cl4 as a triplet)", "note": "Its own record has doubts.", "ωB97M-V": 3.7, "PW6B95-D3(BJ)": -10.5, "PBE0-D3(BJ)": -23.0, "r²SCAN-D4": -73.3}], "agreement": {"margin": 4.0, "all methods": {"on_each_member's_sign": {"agree": 4, "disagree": 1, "too_close_to_tell": 1}, "on_each_pair's_order": {"agree": 14, "disagree": 1}}, "PW6B95-D3(BJ) against ωB97M-V": {"on_each_member's_sign": {"agree": 5, "disagree": 0, "too_close_to_tell": 1}, "on_each_pair's_order": {"agree": 14, "disagree": 1}, "mean_difference": -21.7, "mean_absolute_difference_as_percent_of_the_mean_size": 16.8, "mean_absolute_difference_in_changes_between_members_as_percent_of_their_mean_size": 11.3}, "PBE0-D3(BJ) against ωB97M-V": {"on_each_member's_sign": {"agree": 5, "disagree": 0, "too_close_to_tell": 1}, "on_each_pair's_order": {"agree": 14, "disagree": 0, "too_close_to_tell": 1}, "mean_difference": -37.9, "mean_absolute_difference_as_percent_of_the_mean_size": 29.3, "mean_absolute_difference_in_changes_between_members_as_percent_of_their_mean_size": 10.1}, "r²SCAN-D4 against ωB97M-V": {"on_each_member's_sign": {"agree": 4, "disagree": 1, "too_close_to_tell": 1}, "on_each_pair's_order": {"agree": 14, "disagree": 1}, "mean_difference": -77.7, "mean_absolute_difference_as_percent_of_the_mean_size": 60.0, "mean_absolute_difference_in_changes_between_members_as_percent_of_their_mean_size": 20.9}}}, {"quantity": "the enthalpy of the fastest path's highest saddle over the free reactants at 298 K, in kJ/mol", "methods_and_checks": ["Single points in def2-TZVPD in PySCF, on ωB97X-D3(BJ) structures (or in a few cases ωB97X-V's) that the learned potential OrbMol-v2 proposed, with harmonic thermal terms. Each is one reaction of free molecules in the gas, which was listed by rule, and the pair may react faster in another way. Against measurements on small molecules, ωB97M-V missed three of our five marks. Its reaction enthalpies are off by 7 kJ/mol on average (8%) in 27 cases with no transition metal, which passed, and by 20 (24%) in 14 with one, which missed. Its 16 rates of abstraction are off threefold on average, which passed. Its 12 other rates are off twentyfold, and their changes between like cases by 106%, which missed. The worst are its only two of transition metals: Ti(NMe2)4 with NH3 is ten million times too slow, for no known reason, and Fe(CO)4 with H2, which changes spin, 20,000 times too fast. Its 20 activation energies are off by 7 kJ/mol (42%), which missed. In that order CCSD(T), which lacks that Ti case, is off by 6%, 16%, elevenfold, eightfold and 21%. Four more cases have no calculated rate. Nearly all the rates are of silanes and germanes, and none is of Mo, W, Ru, Rh or Ir, nor of an exchange between centres, a silylation, an addition to an oxo or a transfer of O."], "members": [{"member": "RuCl4 + H2 → RuH2Cl4", "note": "Its own record has doubts.", "ωB97M-V": 114.6, "PW6B95-D3(BJ)": 106.3, "PBE0-D3(BJ)": 89.8, "r²SCAN-D4": 78.7}, {"member": "RuCl4 + N2H4 → Ru(NH2)2Cl4 (Ru(NH2)2Cl4 as a triplet)", "note": "Its own record has doubts.", "ωB97M-V": 59.3, "PW6B95-D3(BJ)": 40.4, "PBE0-D3(BJ)": 30.4, "r²SCAN-D4": -26.3}], "agreement": {"margin": 4.0, "all methods": {"on_each_member's_sign": {"agree": 1, "disagree": 1}, "on_each_pair's_order": {"agree": 1, "disagree": 0}}, "PW6B95-D3(BJ) against ωB97M-V": {"on_each_member's_sign": {"agree": 2, "disagree": 0}, "on_each_pair's_order": {"agree": 1, "disagree": 0}, "mean_difference": -13.6, "mean_absolute_difference_as_percent_of_the_mean_size": 15.6, "mean_absolute_difference_in_changes_between_members_as_percent_of_their_mean_size": 19.2}, "PBE0-D3(BJ) against ωB97M-V": {"on_each_member's_sign": {"agree": 2, "disagree": 0}, "on_each_pair's_order": {"agree": 1, "disagree": 0}, "mean_difference": -26.8, "mean_absolute_difference_as_percent_of_the_mean_size": 30.9, "mean_absolute_difference_in_changes_between_members_as_percent_of_their_mean_size": 7.4}, "r²SCAN-D4 against ωB97M-V": {"on_each_member's_sign": {"agree": 1, "disagree": 1}, "on_each_pair's_order": {"agree": 1, "disagree": 0}, "mean_difference": -60.7, "mean_absolute_difference_as_percent_of_the_mean_size": 69.9, "mean_absolute_difference_in_changes_between_members_as_percent_of_their_mean_size": 89.9}}}]}